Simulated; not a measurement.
{"series": "Core-level shifts of the host's atoms around a guest on a site of O next to W on a site of In in bixbyite In₂O₃", "what_changes": "the guest and the charge, and with them at times the shape or the kind of site", "about": "These values are gathered from the members' own records, and the series may have further members that aren't given here. A pair of members is compared in the methods that have both. The methods disagree on it if two put it in opposite orders, each by more than any stated margin, and it's otherwise too close to tell if one is within that margin. Signs are counted likewise. A percentage is null where the mean size is within the margin. Agreement between methods doesn't show that they're right.", "quantities": [{"quantity": "the O 1s shift of any O that is bonded to H, or else of the defect's own O, or else of the one whose bonds it changes most, or if our count of bonds finds none, of the one within 5.5 Å that has the largest initial-state shift, against its own site in the perfect crystal (or, if it's on none, the mean of the sites), in eV", "methods_and_checks": ["Each is a ΔSCF shift in VASP, with a whole core hole, on r²SCAN's structure in a cell of 160 sites, and is positive for a higher binding energy. A small v is a vacancy. This method missed its lab check: r²SCAN's shifts of hosts' atoms were a mean 56% off those measured for the same bonds at surfaces, at interfaces and in films, mostly too large at charged defects and too small at neutral ones, and its shifts of guests were 89% off. That of Si–H in silicon had the wrong sign, and no metal's line was checked."], "members": [{"member": "C_O–W_In(+1)", "note": "The O is on or near a site of its own, 1.9 Å from the nearest part of the defect, and has 1 W at 1.94 Å and 3 In at 2.26 to 2.39 Å. The site of In that holds W is of kind 2 of 2, which has 6 O at 2.13 to 2.23 Å in the perfect crystal.", "r²SCAN": 0.94, "HSE06": 0.95, "PBEsol": 0.9}, {"member": "C_O–W_In(+3)", "note": "The O is on or near a site of its own, 1.5 Å from the nearest part of the defect, and has 1 C at 1.53 Å, 1 W at 2.01 Å and 1 In at 2.47 Å. The site of In that holds W is of kind 2 of 2, which has 6 O at 2.13 to 2.23 Å in the perfect crystal.", "r²SCAN": 3.02, "HSE06": 3.08, "PBEsol": 2.91}, {"member": "N_O–W_In(+2)", "note": "The O is on or near a site of its own, 1.9 Å from the nearest part of the defect, and has 1 W at 1.91 Å and 3 In at 2.29 to 2.42 Å. The site of In that holds W is of kind 2 of 2, which has 6 O at 2.13 to 2.23 Å in the perfect crystal.", "r²SCAN": 1.44, "HSE06": 1.48, "PBEsol": 1.35}], "agreement": {"margin": 0.1, "all methods": {"on_each_member's_sign": {"agree": 3, "disagree": 0}, "on_each_pair's_order": {"agree": 3, "disagree": 0}}, "HSE06 against r²SCAN": {"on_each_member's_sign": {"agree": 3, "disagree": 0}, "on_each_pair's_order": {"agree": 3, "disagree": 0}, "mean_difference": 0.0367, "mean_absolute_difference_as_percent_of_the_mean_size": 2.0, "mean_absolute_difference_in_changes_between_members_as_percent_of_their_mean_size": 2.4}, "PBEsol against r²SCAN": {"on_each_member's_sign": {"agree": 3, "disagree": 0}, "on_each_pair's_order": {"agree": 3, "disagree": 0}, "mean_difference": -0.08, "mean_absolute_difference_as_percent_of_the_mean_size": 4.4, "mean_absolute_difference_in_changes_between_members_as_percent_of_their_mean_size": 3.4}}}]}